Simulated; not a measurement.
{"formula": "ZrV5P3", "space_group": "P2_1/m", "property": "plasma frequency and Fermi velocity", "method": {"name": "r²SCAN", "program": "The DFT code and BoltzTraP2 26.3.1", "known_error": "In our tests on 28 metals, its plasma frequencies missed the measured ones by 13% in the median and were mostly too high, most of all in the magnets Fe and FeSn, at 1.7 and 2.6 times the measured."}, "notes": ["BoltzTraP2 interpolated the bands from 1716 irreducible k-points. The sums over the Fermi surface are at 300 K, without spin–orbit coupling. The plasma frequency is Drude's, unscreened. All electrons are taken to have one mean free path λ, which isn't calculated. Correlations that make electrons heavier are left out.", "These are the figures of the magnetic order that is given, and can change much with that order."], "caution": "The crystal's structure or ground state is in some doubt; see the notes after the results.", "structure": {"cell": {"a": 7.471, "b": 3.337, "c": 9.998, "beta": 101.01}, "sites": [["Zr", "2e", 0.188, 0.25, 0.2763], ["V", "2e", 0.0803, 0.25, 0.5895], ["V", "2e", 0.376, 0.25, 0.0006], ["V", "2e", 0.4651, 0.25, 0.5865], ["V", "2e", 0.6952, 0.25, 0.2338], ["V", "2e", 0.8716, 0.25, 0.9902], ["P", "2e", 0.0906, 0.25, 0.8328], ["P", "2e", 0.5708, 0.25, 0.8249], ["P", "2e", 0.7506, 0.25, 0.4992]], "relaxed_in": "r²SCAN", "starting_structure": "a guess, made by putting other elements into another crystal's structure, and relaxing or resizing it with learned potentials"}, "values": {"plasma_frequency_eV": 2.14, "rms_fermi_velocity_1e5_m_per_s": 2.42, "resistivity_times_mean_free_path_1e-16_ohm_m2": 28.6, "lowest_plasma_frequency_eV": 1.36, "highest_plasma_frequency_eV": 2.73, "resistivity_times_mean_free_path_along_best_axis_1e-16_ohm_m2": 18.8, "resistivity_times_mean_free_path_along_worst_axis_1e-16_ohm_m2": 60.4}, "ground_state": {"method": "r²SCAN", "program": "dft", "energy_above_hull_meV_per_atom": 2, "magnetic_order": "antiferromagnetic"}, "notes_on_the_results": {"notes": ["The plasma frequency is 2.73 eV along a, 2.11 along b and 1.36 normal to the ab plane, with a root mean square of 2.14. On their own k-mesh, these sums have 0.41 states per eV and atom at the Fermi level.", "The resistivity times λ is 18.8 × 10⁻¹⁶ Ω m² along a, 28.4 along b and 60.4 normal to the ab plane, with a harmonic mean of 28.6.", "The remaining notes are on the crystal's structure and ground state.", "DFT often gives a metal weak moments that the real one lacks, so this one's may not be real."]}, "run_times": {"this_property": ["r²SCAN single point with band energies, 11 runs (18 atoms, 378 k-points, spin-polarised): from 96 s (bands at 95 k-points) to 3.3 min (bands at 429 k-points) on 16 vCPUs (AMD EPYC), summing to 28 min.", "BoltzTraP2, band interpolation and Boltzmann transport, 4 runs (18 atoms): from 10 s (22 bands, 95 irreducible k-points) to 25 s (22 bands, 1,716 irreducible k-points) on 4 vCPUs (Intel Xeon), summing to 56 s.", "Together these used 7.5 vCPU-hours."]}}